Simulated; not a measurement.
{"material": "amorphous As₁₄Sb₁₀Si₉S₆₇", "family": "chalcogenide glasses", "design": {"Ge": 0, "As": 14, "Sb": 10, "Si": 9, "Ga": 0, "chalcogens": {"S": 100}}, "nominal_atomic_percent": {"As": 14, "Sb": 10, "Si": 9, "S": 67.0}, "method": "One small cell of this glass. Two learned potentials were used, both NEPs fitted to r²SCAN-D3. The second is the first, fitted further with 1,739 structures of Sb with S, Se or Te. The second quenched this cell from the melt, at the density of its own larger glasses. The first's quench, which is also among the runs, only gave the glass's own record its density. r²SCAN-D3 in the DFT code relaxed the atoms without spin, with the volume held, and HSE06 was run on the result. A gap lies between a cell's highest filled and lowest empty levels at Γ. The gap without tail states leaves about four orbitals per hundred atoms out of each band. The formation energy is from the elements' crystals, with no correction. The quench is many orders of magnitude faster than any real melt's, and the glass has no hydrogen or pores, so a deposited film may be denser or lighter. This composition may crystallise or unmix when it is really melted. The potentials' structures are approximate, which can leave the gaps a little too narrow, and the second's haven't been compared with measurements. No glass with Sb and without Ge was compared with measurements.", "check_against_measurements": "None of these values has been checked against measurements.", "atoms_in_the_cell": {"As": 12, "S": 54, "Sb": 8, "Si": 7}, "shows_crystalline_order": false, "formation_energy_ev_per_atom": -0.234, "r2scan_gap_ev": null, "r2scan_gap_without_tail_states_ev": 2.302, "hse06_gap_ev": null, "hse06_gap_without_tail_states_ev": 2.944, "relaxation": {"converged": true, "largest_force_left_ev_per_angstrom": 0.053}, "structure_from_the_learned_potential": {"cubic_cell_side_angstrom": 13.086, "positions_angstrom": {"As": [[5.269, 0.901, 2.814], [11.492, 7.646, 10.354], [8.398, 11.154, 8.797], [2.483, 5.639, 5.973], [8.61, 5.414, 4.689], [0.286, 0.362, 10.731], [11.496, 10.719, 3.825], [11.39, 12.005, 8.384], [0.023, 6.014, 1.835], [6.028, 9.101, 2.749], [2.031, 10.835, 8.257], [8.452, 2.541, 4.583]], "S": [[9.941, 6.869, 11.832], [6.55, 10.379, 4.537], [11.922, 8.563, 3.328], [9.364, 12.139, 5.802], [8.545, 11.008, 11.052], [6.75, 1.44, 11.443], [9.689, 5.376, 8.677], [3.332, 1.097, 10.798], [5.149, 10.343, 10.443], [6.606, 0.968, 6.939], [10.274, 10.052, 8.223], [6.246, 10.609, 0.978], [12.821, 7.788, 0.357], [11.899, 4.328, 1.02], [2.847, 12.571, 4.158], [2.186, 5.533, 1.43], [9.485, 2.569, 6.594], [3.742, 8.067, 12.844], [10.81, 5.376, 4.082], [12.792, 0.212, 5.526], [0.397, 9.738, 7.078], [12.758, 1.802, 9.017], [10.192, 1.936, 3.306], [6.967, 5.486, 10.869], [5.718, 5.654, 3.051], [12.356, 1.395, 12.438], [0.632, 1.883, 2.782], [4.726, 3.3, 8.924], [11.683, 5.821, 8.991], [5.858, 13.026, 8.613], [5.534, 6.876, 4.69], [7.596, 8.262, 9.097], [6.988, 2.043, 1.75], [1.731, 9.841, 10.253], [3.788, 9.443, 2.846], [11.841, 11.798, 10.566], [2.004, 4.408, 10.945], [7.726, 5.606, 2.614], [4.15, 2.514, 3.893], [9.559, 3.459, 11.613], [3.632, 9.537, 7.271], [0.224, 6.997, 11.634], [8.832, 7.693, 5.22], [2.005, 7.549, 4.874], [4.81, 3.902, 12.833], [4.767, 5.772, 6.223], [0.104, 11.52, 2.466], [4.157, 0.632, 0.834], [9.687, 10.782, 2.454], [6.618, 6.446, 9.081], [1.383, 2.591, 8.147], [1.803, 6.593, 7.947], [3.293, 1.187, 5.234], [9.421, 0.233, 8.933]], "Sb": [[3.776, 10.372, 0.571], [12.006, 3.738, 11.695], [11.262, 7.423, 5.383], [12.243, 2.44, 4.658], [7.044, 9.124, 11.398], [3.71, 8.347, 10.393], [2.434, 3.45, 0.16], [8.07, 12.151, 3.697]], "Si": [[0.811, 13.076, 3.712], [8.719, 0.661, 6.987], [5.652, 2.0, 0.094], [2.794, 2.885, 9.728], [5.258, 1.506, 9.966], [9.068, 5.298, 10.705], [1.963, 8.351, 6.811]]}}, "structure_relaxed_by_dft": {"cubic_cell_side_angstrom": 13.086, "positions_angstrom": {"As": [[5.351, 0.825, 2.419], [11.592, 7.97, 10.795], [8.209, 11.022, 8.962], [2.728, 5.658, 5.867], [8.647, 5.441, 5.267], [12.935, 0.794, 10.913], [11.403, 10.366, 3.722], [11.212, 12.25, 8.268], [0.327, 5.938, 2.005], [6.296, 9.168, 2.476], [1.726, 10.774, 8.675], [8.78, 2.676, 4.615]], "S": [[9.957, 7.251, 12.181], [7.256, 10.147, 4.221], [11.103, 8.203, 3.221], [9.278, 12.097, 5.658], [8.614, 11.232, 11.174], [6.706, 1.596, 11.007], [10.0, 5.103, 9.405], [3.311, 0.781, 10.476], [5.337, 10.363, 10.562], [6.657, 1.311, 6.509], [10.238, 10.203, 8.267], [6.416, 10.881, 0.871], [13.061, 7.678, 0.566], [12.353, 4.065, 1.29], [2.935, 12.537, 4.161], [2.424, 5.479, 1.319], [10.079, 2.445, 6.494], [4.135, 8.024, 12.887], [10.887, 5.267, 4.996], [12.738, 0.066, 5.238], [0.194, 9.257, 7.812], [12.459, 2.071, 9.059], [10.073, 1.672, 3.024], [6.796, 5.901, 10.906], [6.253, 5.083, 3.108], [11.132, 1.478, 12.052], [0.422, 0.941, 2.124], [4.374, 3.351, 8.787], [11.263, 6.666, 8.954], [5.705, 0.136, 8.032], [5.004, 6.557, 3.838], [8.149, 8.376, 9.409], [7.012, 1.968, 1.368], [1.912, 10.028, 10.781], [4.091, 9.623, 2.891], [12.042, 11.869, 10.329], [1.577, 3.927, 11.018], [8.127, 5.89, 3.065], [3.951, 2.493, 3.218], [9.038, 4.032, 12.555], [3.392, 9.626, 7.531], [0.289, 6.866, 11.788], [8.745, 7.618, 6.111], [1.719, 7.558, 5.061], [4.69, 3.932, 12.713], [4.889, 6.422, 5.897], [0.483, 10.569, 2.931], [4.265, 0.568, 0.416], [10.196, 11.264, 2.049], [6.707, 6.947, 9.101], [1.191, 2.184, 8.063], [2.189, 6.272, 7.991], [3.197, 1.399, 4.816], [9.17, 0.23, 8.755]], "Sb": [[3.957, 10.346, 0.553], [11.507, 3.919, 12.006], [11.103, 7.636, 5.637], [12.313, 2.142, 3.918], [7.237, 9.298, 11.729], [3.803, 8.438, 10.485], [2.397, 3.273, 0.293], [8.344, 12.231, 3.381]], "Si": [[0.836, 12.558, 3.598], [8.74, 0.827, 6.604], [5.647, 2.061, 12.81], [2.558, 2.641, 9.674], [5.125, 1.496, 9.574], [8.918, 5.635, 11.205], [1.872, 8.191, 7.083]]}}, "notes_on_the_results": {"why_null": "Values of r2scan_gap_ev and hse06_gap_ev that aren't known to be sound are left out."}, "run_times": ["the first learned potential's quench at 0.5 K/ps in LAMMPS, 4 melts to a run, 4 runs (400 atoms): 4,534 to 6,207 s each on 4 vCPUs (AMD EPYC, Intel Xeon).", "the second learned potential's quench at 0.5 K/ps in LAMMPS, 16 melts to a run: 5,872 s on 16 vCPUs (AMD EPYC).", "the second learned potential's quench of small cells in LAMMPS, 6 cells to a run: 122 s on 8 vCPUs (AMD EPYC).", "r²SCAN-D3 relaxation of the atoms in the DFT code, 6 cells to a run: 557 s on 16 vCPUs (Intel Xeon).", "HSE06 single point, 6 cells to a run: 196 s on 16 vCPUs (Intel Xeon).", "r²SCAN-D3 single point, 6 cells to a run: 97 s on 16 vCPUs (Intel Xeon)."]}